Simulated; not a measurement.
{"formula": "CmTiO3Cl", "space_group": "C2/m", "property": "effective masses", "method": {"name": "r²SCAN without spin–orbit coupling or phonons, as the bare bands' conductivity masses, averaged over each edge's carriers at 300 K", "program": "The DFT code and BoltzTraP2 26.3.1"}, "notes": ["A carrier's mass is the harmonic mean over directions.", "The distance to the next band is the least at one k-point, among the states within 0.1 eV of the edge.", "The masses are averaged over magnetic domains.", "The moments are held in their order, which a real crystal may have lost at 300 K. Another order, even of nearly the same energy, can halve or double a heavy mass.", "Values are capped at 50 mₑ. A heavier mass is only rough, and the interpolation's noise can make it far too light.", "In reality an actinide's 5f bands are much changed by spin–orbit coupling and by correlation, which are left out, so the figures for any edge that is made of them are only a rough guide.", "The remaining notes are on the crystal's structure and ground state.", "Nearly all the compounds of Cm from which the hull is built are copies of like elements' compounds, so a missing competing phase is likelier than usual.", "The gap in r²SCAN is typically 20 to 30% too narrow, by our tests.", "With spin–orbit coupling a gap in r²SCAN is usually too narrow, so it needn't be nearer the real one than the gap without.", "r²SCAN can choose the wrong magnetic order, or give one to a crystal that really has none."], "caution": "Some of these results are doubtful; see the notes after them.", "values": {"electron_mass_mₑ": 8.2, "electron_masses_by_direction_mₑ": {"along b": 3.0, "along a": 26, "normal to the ab plane": "over 50"}, "electron_density_of_states_mass_mₑ": 11, "effective_density_of_conduction_states_at_300_K_per_cm3": 9.1e+20, "distance_to_the_next_conduction_band_of_its_spin_eV": 0.12, "hole_mass_mₑ": 9.8, "hole_masses_by_direction_mₑ": {"at 4° from a": 6.7, "along b": 9.7, "at 4° from the normal to the ab plane": 19}, "hole_density_of_states_mass_mₑ": 9.1, "effective_density_of_valence_states_at_300_K_per_cm3": 6.9e+20, "distance_to_the_next_valence_band_of_its_spin_eV": 0.04}, "structure": {"cell": {"a": 9.753, "b": 3.949, "c": 10.215, "beta": 106.91}, "sites": [["Cm", "4i", 0.2199, 0, 0.2047], ["Ti", "4i", 0.3789, 0, 0.5648], ["O", "4i", 0.1676, 0, 0.4399], ["O", "4i", 0.3509, 0, 0.7376], ["O", "4i", 0.4229, 0, 0.3802], ["Cl", "4i", 0.1116, 0, 0.9027]], "relaxed_in": "r²SCAN", "starting_structure": "a guess, made by putting other elements into another crystal's structure, with its cell estimated from like compounds, by learned potentials and a fit to DFT's volumes"}, "ground_state": {"method": "r²SCAN", "program": "dft", "energy_above_hull_meV_per_atom": 3, "magnetic_order": "antiferromagnetic"}, "notes_on_the_results": {"notes": ["Electrons: 3.05 mₑ along b, 26.5 along a and 1300 normal to the ab plane, with a harmonic mean of 8.19. Their density-of-states mass, with all bands and valleys, is 10.9 mₑ. At the edge's own wavevector, the next band of its spin lies 0.26 eV higher. Among the states within 0.1 eV of the edge, that vertical distance falls to about 0.12 eV.", "The magnetic cell is twice as large as the crystal's primitive cell. That folds the bands, so the next band can be the same one, brought from another wavevector."], "on_the_method": {"known_error": "We have no test on magnets or on bands as narrow as its electrons' and holes', whose masses depend strongly on the functional, and whose real carriers often hop as small polarons."}}, "run_times": {"this_property": ["r²SCAN single point with band energies, 6 runs (24 atoms, 120 k-points, spin-polarised): from 87 s (bands at 2 k-points) to 3.9 min (bands at 320 k-points) on 16 vCPUs (Intel Xeon), summing to 17 min.", "BoltzTraP2, band interpolation and Boltzmann transport (24 atoms, 22 bands, 520 irreducible k-points): 11 s on 4 vCPUs (AMD EPYC).", "Together these used 4.6 vCPU-hours."]}}